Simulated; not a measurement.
{"series": "Sn clusters on bare β-Mo₂N(001)", "what_changes": "the number of atoms", "about": "These values are gathered from the members' own records, and the series may have further members that aren't given here. A pair of members is compared in the methods that have both. The methods disagree on it if two put it in opposite orders, each by more than any stated margin, and it's otherwise too close to tell if one is within that margin. Signs are counted likewise. A percentage is null where the mean size is within the margin. Agreement between methods doesn't show that they're right.", "quantities": [{"quantity": "binding of the last atom, against a lone adatom, in eV", "methods_and_checks": ["Slab DFT in our DFT code, on the lowest flat and heaped clusters that a search with learned potentials and DFT found. Each semilocal method relaxed those, and any hybrid's or VASP's values are single points. A positive binding is a gain. One that breaks or much stretches a bond of the slab counts as reacted, and is used only where no other was found, or where most clusters react. A cluster is heaped if an atom sits on top of others, or stands over 1.2 Å above one and clearly further from the slab, so an upright one counts. Any other is called flat, and can be tilted, puckered or even three-dimensional. Either may be a saddle. This method missed our own marks against measurements. In r²SCAN+rVV10, dimers' binding on metals had a median error of 47% (0.09 eV; always guessing the measured median gives 34%), too strong in 6 of 14, with the right sign in 10 of 11 changes over 0.1 eV. Lone atoms' binding, nearly all on metals, had a median error of 26% (0.53 eV; always guessing the measured median gives 15%), too strong in 21 of 26, with the right sign in 48 of 62 changes over 0.1 eV. Whether the flat cluster of six is the lower gave the observed wetting in 50 of 59 pairs, and wrongly said 'wets' in 9 and 'does not wet' in 0, while guessing that metals alone are wetted gets 50. No nitride, silica or passivated face was among these. The search can miss a form's lowest cluster, and the slab, its mesh or a sheet's cell can be too small. A search of twice the effort from another seed, on 25 random pairs whose surface mostly stays intact, ended over 0.1 eV lower for 8 of 129 structures and as much higher for 1 (by at most 1.2 eV, or 11% of that one's binding against free atoms). It found 6 forms that the first hadn't, and missed 3. With a denser mesh (and a metal one layer thicker) or a wider sheet, the binding per atom of 12 clusters of four against free atoms moved by at most 0.09 eV (2%). Heaped less flat moved by at most 0.11 eV (10% of its mean size), but for one case whose new search missed the lowest heap, by 2.0 eV."], "members": [{"member": "2 atoms", "note": "Its own record lists doubts.", "PBEsol": -0.66, "r²SCAN+rVV10": -0.63, "RPBE": -0.53}, {"member": "3 atoms", "note": "Its own record lists doubts.", "PBEsol": 0.14, "r²SCAN+rVV10": 0.12, "RPBE": 0.18}, {"member": "4 atoms", "note": "Its own record lists doubts.", "PBEsol": -0.02, "r²SCAN+rVV10": -0.07, "RPBE": 0.01}, {"member": "5 atoms", "note": "Its own record lists doubts.", "PBEsol": -0.04, "r²SCAN+rVV10": -0.08, "RPBE": -0.04}, {"member": "6 atoms", "note": "Its own record lists doubts.", "PBEsol": -0.64, "r²SCAN+rVV10": -0.71, "RPBE": -0.49}], "agreement": {"margin": 0.05, "all methods": {"on_each_member's_sign": {"agree": 3, "disagree": 0, "too_close_to_tell": 2}, "on_each_pair's_order": {"agree": 8, "disagree": 0, "too_close_to_tell": 2}}, "r²SCAN+rVV10 against PBEsol": {"on_each_member's_sign": {"agree": 3, "disagree": 0, "too_close_to_tell": 2}, "on_each_pair's_order": {"agree": 8, "disagree": 0, "too_close_to_tell": 2}, "mean_difference": -0.03, "mean_absolute_difference_as_percent_of_the_mean_size": 14.0, "mean_absolute_difference_in_changes_between_members_as_percent_of_their_mean_size": 10.4}, "RPBE against PBEsol": {"on_each_member's_sign": {"agree": 3, "disagree": 0, "too_close_to_tell": 2}, "on_each_pair's_order": {"agree": 8, "disagree": 0, "too_close_to_tell": 2}, "mean_difference": 0.07, "mean_absolute_difference_as_percent_of_the_mean_size": 23.3, "mean_absolute_difference_in_changes_between_members_as_percent_of_their_mean_size": 18.0}}}, {"quantity": "heaped less flat, for the whole cluster (positive if flat is lower), in eV", "methods_and_checks": ["Slab DFT in our DFT code, on the lowest flat and heaped clusters that a search with learned potentials and DFT found. Each semilocal method relaxed those, and any hybrid's or VASP's values are single points. A positive binding is a gain. One that breaks or much stretches a bond of the slab counts as reacted, and is used only where no other was found, or where most clusters react. A cluster is heaped if an atom sits on top of others, or stands over 1.2 Å above one and clearly further from the slab, so an upright one counts. Any other is called flat, and can be tilted, puckered or even three-dimensional. Either may be a saddle. This method missed our own marks against measurements. In r²SCAN+rVV10, dimers' binding on metals had a median error of 47% (0.09 eV; always guessing the measured median gives 34%), too strong in 6 of 14, with the right sign in 10 of 11 changes over 0.1 eV. Lone atoms' binding, nearly all on metals, had a median error of 26% (0.53 eV; always guessing the measured median gives 15%), too strong in 21 of 26, with the right sign in 48 of 62 changes over 0.1 eV. Whether the flat cluster of six is the lower gave the observed wetting in 50 of 59 pairs, and wrongly said 'wets' in 9 and 'does not wet' in 0, while guessing that metals alone are wetted gets 50. No nitride, silica or passivated face was among these. The search can miss a form's lowest cluster, and the slab, its mesh or a sheet's cell can be too small. A search of twice the effort from another seed, on 25 random pairs whose surface mostly stays intact, ended over 0.1 eV lower for 8 of 129 structures and as much higher for 1 (by at most 1.2 eV, or 11% of that one's binding against free atoms). It found 6 forms that the first hadn't, and missed 3. With a denser mesh (and a metal one layer thicker) or a wider sheet, the binding per atom of 12 clusters of four against free atoms moved by at most 0.09 eV (2%). Heaped less flat moved by at most 0.11 eV (10% of its mean size), but for one case whose new search missed the lowest heap, by 2.0 eV."], "members": [{"member": "4 atoms", "note": "Its own record lists doubts.", "PBEsol": 0.82, "r²SCAN+rVV10": 0.87, "RPBE": 0.68}, {"member": "5 atoms", "note": "Its own record lists doubts.", "PBEsol": 0.92, "r²SCAN+rVV10": 0.9, "RPBE": 0.73}, {"member": "6 atoms", "note": "Its own record lists doubts.", "PBEsol": 0.13, "r²SCAN+rVV10": 0.04, "RPBE": 0.09}], "agreement": {"margin": 0.05, "all methods": {"on_each_member's_sign": {"agree": 2, "disagree": 0, "too_close_to_tell": 1}, "on_each_pair's_order": {"agree": 2, "disagree": 0, "too_close_to_tell": 1}}, "r²SCAN+rVV10 against PBEsol": {"on_each_member's_sign": {"agree": 2, "disagree": 0, "too_close_to_tell": 1}, "on_each_pair's_order": {"agree": 2, "disagree": 0, "too_close_to_tell": 1}, "mean_difference": -0.02, "mean_absolute_difference_as_percent_of_the_mean_size": 8.6, "mean_absolute_difference_in_changes_between_members_as_percent_of_their_mean_size": 17.7}, "RPBE against PBEsol": {"on_each_member's_sign": {"agree": 3, "disagree": 0}, "on_each_pair's_order": {"agree": 2, "disagree": 0, "too_close_to_tell": 1}, "mean_difference": -0.123, "mean_absolute_difference_as_percent_of_the_mean_size": 19.8, "mean_absolute_difference_in_changes_between_members_as_percent_of_their_mean_size": 19.0}}}]}